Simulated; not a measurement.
{"material": "Pmc2₁ AlGaN₂(010) [wurtzite (10-10)] on P6₃mc BeO(10-10)", "family": "junctions of semiconductors and insulators", "design": {"substrate": "BeO", "film": "AlGaN2", "fit": 1}, "method": "One abrupt interface between two stoichiometric slabs in vacuum, at 0 K, with the film strained to the substrate. Indices are on the axes of each space group's standard setting. Each crystal was relaxed beforehand in r²SCAN+rVV10 in VASP. The learned potential PET-MAD ranked its faces and endings, and with D3 chose the arrangement, and but for magnetic metals and some other magnets set the film's thinning and inner displacements and each slab's far face, which DFT holds as they are. r²SCAN+rVV10 in our DFT code (PAW, 480 eV, dipole correction) relaxed up to 6 Å on each side of the interface, and the same atoms of each slab alone, for up to three pairs of endings. The values are those of the pair with the highest work of separation less the cost of its two cuts, which is the potential's less what the bare slabs gain in DFT. Band edges are those of the unstrained bulk crystals in HSE06, plus any spin–orbit shift from r²SCAN in VASP, lined up by the atoms' potentials in each slab's middle, and followed to the interface along any field there.", "check_against_measurements": {"summary": "The valence offsets were compared with published measurements on 103 pairs, whatever face was measured, and the conduction offsets on 40, many of them derived from measured gaps. They were 0.91 and 0.93 eV off (root mean square). Half of the valence offsets were within 0.38 eV, but 19 missed by over 1 eV, and the worst by 3.9 eV. Sorted afterwards, those with a face that is said to be made neutral by a partly filled plane, or with a warning of a field, did no better than predicting no change, and those with a gap of over 6 eV were about 1.2 eV off. The work and the dipole are unchecked. About a fifth of the library was added after this comparison: most of its magnets, ordered alloys and semimetals, every crystal of over 24 atoms, and those with Pr, Nd or a noble gas.", "properties": {"valence offset": {"bar": "missed, with a mean error in a change of 0.92 eV, against a bar of 0.35 and 1.76 for predicting no change", "least_change_taken_as_resolved": "0.95 eV"}, "conduction offset": {"bar": "missed, with a mean error in a change of 0.70 eV, against a bar of 0.35 and 1.42 for predicting no change", "least_change_taken_as_resolved": "0.95 eV"}}}, "warnings": ["Under this face, AlGaN₂'s ordered cell has planes with unlike shares of Ga and Al, where a random alloy's are alike. So its bare levels and the values belong to this ordering and ending, and needn't be the alloy's.", "AlGaN₂ is a small ordered cell, which stands for a crystal whose mixed atoms are usually disordered. Its gap and band edges may differ from a random one's by a few tenths of an eV.", "Nothing tests how far the two crystals would react in time, or whether this interface could be grown. Other faces, endings or oxygen contents can give very different values."], "substrate": {"formula": "BeO", "space_group": "P6_3mc", "lattice_lengths_A": [2.689, 2.689, 4.366], "face": "(10-10)", "cells_in_the_ending": 1, "outer_planes_before_relaxing": "BeO, BeO at 0.8 Å, BeO at 2.3 Å", "on_the_relaxed_bare_face": "each element's outermost atom lies at a depth of 0.0 Å for O and 0.2 Å for Be", "hse06_gap_eV": 9.59, "r2scan_rvv10_gap_without_spin_orbit_coupling_eV": 8.51, "spin_orbit_coupling_included": false, "bare_ionisation_energy_eV": 8.48, "bare_electron_affinity_eV": -1.11}, "film": {"formula": "AlGaN2", "space_group": "Pmc2_1", "lattice_lengths_A": [3.141, 5.435, 5.088], "face": "(010)", "cells_in_the_ending": 1, "outer_planes_before_relaxing": "GaN, AlN at 0.9 Å, AlN at 2.7 Å", "on_the_relaxed_bare_face": "each element's outermost atom lies at a depth of 0.0 Å for N, 0.2 Å for Ga and 0.8 Å for Al", "note": "The lattice lengths are the unstrained crystal's, and the bare levels the strained film's.", "hse06_gap_eV": 4.39, "r2scan_rvv10_gap_without_spin_orbit_coupling_eV": 3.55, "spin_orbit_coupling_included": true, "bare_ionisation_energy_eV": 6.88, "bare_electron_affinity_eV": 2.49}, "fit": "3 cells of AlGaN₂(010) on 4 of BeO(10-10), with [001] along [1-21-3], in 47.0 Å² and 208 atoms; the film is strained by +2.3% and −4.2% in the plane and +0.8% along its normal", "values": {"valence_offset_eV": 1.68, "conduction_offset_eV": -3.52, "work_of_separation_J_per_m2": 1.0, "shortest_distance_across_A": 1.77, "interface_dipole_eV": 0.08, "alignment": "straddling (type I), with the lower conduction edge in AlGaN₂ and the higher valence edge in AlGaN₂"}, "standard_errors": {}, "definitions": {"valence_offset_eV": "The film's valence edge less the substrate's.", "conduction_offset_eV": "The film's conduction edge less the substrate's.", "work_of_separation_J_per_m2": "The energy to part the interface into two relaxed slabs, with the film still strained.", "shortest_distance_across_A": "The shortest distance between an atom of the substrate and one of the film.", "interface_dipole_eV": "How far joining raises the film's levels against the substrate's, from where a common vacuum level puts them."}, "search": ["the learned potential PET-MAD, with D3's dispersion, relaxed 32 placings, and has a work of separation of 1.08 J/m² for this one", "BeO ends, before relaxing and in one cell of its face, in BeO, BeO at 0.8 Å, BeO at 2.3 Å", "AlGaN₂ ends, before relaxing and in one cell of its face, in GaN, AlN at 0.9 Å, AlN at 2.7 Å", "AlGaN₂'s indices are on its ordered cell's axes, and its (010) is the (10-10) face of its parent wurtzite"], "other_endings": [], "bonding": "shortest distance across 1.77 Å (N–Be, the film's atom first); contacts within 1.17 times their covalent radii and 0.7 Å of both atoms' shortest: N–Be 4.3 per nm² at 1.77–1.83 Å, Ga–O 4.3 per nm² at 2.05–2.11 Å", "structure": {"cell_A": [[2.689, 4.366, 0.0], [-8.066, 4.366, 0.0], [0.0, 0.0, 50.4]], "symbols": "Be O Be O Be O Be O Be O Be O Be O Be O Be O Be O Be O Be O Be O Be O Be O Be O Be O Be O Be O Be O Be O Be O Be O Be O Be O Be O Be O Be O Be O Be O Be O Be O Be O Be O Be O Be O Be O Be O Be O Be O Be O Be O Be O Be O Be O Be O Be O Be O Be O Be O Be O Be O Be O Be O Be O Be O Ga N Al N N Al N Ga Ga N Al N N Al N Ga Ga N Al N N Al N Ga Ga N Al N N Al N Ga Ga N Al N N Al N Ga Ga N Al N N Al N Ga Ga N Al N N Al N Ga Ga N Al N N Al N Ga Ga N Al N N Al N Ga Ga N Al N N Al N Ga Ga N Al N N Al N Ga Ga N Al N N Al N Ga", "substrate_atoms": 112, "positions_from_the_learned_potential_A": [[-5.38, 4.23, 7.12], [-2.69, 7.11, 6.89], [-4.03, 6.56, 7.53], [-4.04, 4.9, 7.59], [-6.72, 4.35, 9.22], [-4.03, 7.09, 9.19], [-2.69, 6.56, 9.94], [-2.69, 4.9, 9.94], [-5.38, 4.37, 11.5], [-2.69, 7.08, 11.5], [-4.03, 6.55, 12.28], [-4.03, 4.9, 12.28], [-6.72, 4.37, 13.83], [-4.03, 7.08, 13.83], [-2.69, 6.55, 14.6], [-2.69, 4.9, 14.6], [-5.38, 4.37, 16.16], [-2.69, 7.08, 16.16], [-4.03, 6.55, 16.93], [-4.03, 4.9, 16.93], [-6.69, 4.37, 18.48], [-4.01, 7.09, 18.48], [-5.33, 6.55, 19.21], [-5.36, 4.9, 19.31], [-5.32, 4.35, 20.91], [-2.76, 7.09, 20.95], [-4.14, 6.65, 21.74], [-3.99, 4.9, 21.69], [-2.69, 4.23, 7.12], [-2.69, 2.74, 6.89], [-4.03, 2.2, 7.53], [-1.35, 4.9, 7.59], [-4.03, 4.35, 9.22], [-4.03, 2.72, 9.19], [-2.69, 2.19, 9.94], [-0.0, 4.9, 9.94], [-2.69, 4.37, 11.5], [-2.69, 2.72, 11.5], [-1.34, 6.55, 12.28], [-1.34, 4.9, 12.28], [-4.03, 4.37, 13.83], [-4.03, 2.72, 13.83], [-2.69, 2.18, 14.6], [-0.0, 4.9, 14.6], [-2.69, 4.37, 16.16], [-2.69, 2.72, 16.16], [-1.34, 6.55, 16.93], [-1.34, 4.9, 16.93], [-4.04, 4.36, 18.48], [-4.07, 2.72, 18.51], [-2.71, 6.54, 19.31], [-2.72, 4.9, 19.24], [-2.7, 4.3, 20.77], [-2.79, 2.67, 20.86], [-1.58, 6.25, 21.78], [-1.37, 4.77, 21.4], [-5.38, 8.59, 7.12], [-5.38, 7.11, 6.89], [1.34, 2.2, 7.53], [-6.72, 4.9, 7.59], [1.34, 4.35, 9.22], [1.34, 2.72, 9.19], [-5.38, 6.56, 9.94], [-5.38, 4.9, 9.94], [-5.38, 8.73, 11.5], [-5.38, 7.08, 11.5], [-6.72, 6.55, 12.28], [-6.72, 4.9, 12.28], [1.34, 4.37, 13.83], [1.34, 2.72, 13.83], [-5.38, 6.55, 14.6], [-5.38, 4.9, 14.6], [-5.38, 8.73, 16.16], [-5.38, 7.08, 16.16], [-6.72, 6.55, 16.93], [-6.72, 4.9, 16.93], [1.35, 4.38, 18.47], [1.36, 2.72, 18.48], [0.0, 2.18, 19.16], [0.05, 0.56, 19.23], [0.01, 0.06, 20.83], [-5.35, 7.15, 20.75], [-6.7, 6.54, 21.18], [-6.62, 5.08, 21.67], [-0.0, 4.23, 7.12], [-0.0, 2.74, 6.89], [-1.35, 2.2, 7.53], [1.34, 4.9, 7.59], [-1.34, 4.35, 9.22], [-1.35, 2.72, 9.19], [-0.0, 2.19, 9.94], [-0.0, 0.54, 9.94], [-0.0, 4.37, 11.5], [-0.0, 2.72, 11.5], [-1.34, 2.18, 12.28], [1.34, 4.9, 12.28], [-1.34, 4.37, 13.83], [-1.34, 2.72, 13.83], [-0.0, 2.18, 14.6], [-0.0, 0.53, 14.6], [-0.0, 4.37, 16.16], [-0.0, 2.72, 16.16], [-1.34, 2.18, 16.93], [1.34, 4.9, 16.93], [-1.36, 4.37, 18.48], [-1.37, 2.72, 18.5], [-2.76, 2.15, 19.25], [0.0, 4.9, 19.2], [0.01, 4.4, 20.8], [0.0, 2.74, 20.77], [-1.4, 2.09, 21.18], [1.38, 4.98, 21.38], [-1.74, 6.55, 43.27], [-3.46, 3.69, 43.51], [-4.52, 4.93, 42.71], [-3.5, 6.52, 42.58], [-4.84, 4.36, 40.87], [-3.16, 7.13, 40.78], [-2.12, 5.85, 39.92], [-3.18, 4.2, 39.91], [-1.83, 6.39, 38.07], [-3.47, 3.68, 38.05], [-4.51, 4.93, 37.15], [-3.5, 6.53, 37.1], [-4.85, 4.35, 35.39], [-3.17, 7.12, 35.35], [-2.12, 5.87, 34.44], [-3.17, 4.21, 34.42], [-1.83, 6.39, 32.59], [-3.47, 3.68, 32.57], [-4.51, 4.93, 31.67], [-3.5, 6.53, 31.62], [-4.85, 4.35, 29.91], [-3.17, 7.12, 29.87], [-2.12, 5.87, 28.96], [-3.17, 4.21, 28.94], [-1.83, 6.41, 27.13], [-3.48, 3.69, 27.1], [-4.51, 4.95, 26.21], [-3.49, 6.54, 26.15], [-4.85, 4.36, 24.46], [-3.15, 7.13, 24.39], [-2.04, 6.01, 23.48], [-3.16, 4.45, 23.47], [-4.43, 8.01, 43.27], [-6.15, 5.14, 43.51], [0.86, 2.02, 42.71], [1.88, 3.61, 42.58], [0.53, 1.44, 40.87], [2.22, 4.22, 40.78], [-4.81, 7.31, 39.92], [-5.87, 5.65, 39.91], [-4.51, 7.85, 38.07], [-6.16, 5.14, 38.05], [0.86, 2.02, 37.15], [1.88, 3.62, 37.1], [0.53, 1.44, 35.39], [2.21, 4.2, 35.35], [-4.81, 7.32, 34.44], [-5.86, 5.66, 34.42], [-4.51, 7.85, 32.59], [-6.16, 5.14, 32.57], [0.86, 2.02, 31.67], [1.88, 3.62, 31.62], [0.53, 1.44, 29.91], [2.21, 4.2, 29.87], [-4.81, 7.32, 28.96], [-5.86, 5.66, 28.94], [-4.51, 7.84, 27.12], [-6.15, 5.12, 27.11], [0.88, 2.0, 26.23], [1.91, 3.58, 26.15], [0.5, 1.36, 24.46], [2.24, 4.09, 24.3], [-4.77, 7.16, 23.39], [-5.91, 5.61, 23.54], [0.95, 5.09, 43.27], [-0.77, 2.23, 43.51], [-1.83, 3.47, 42.71], [-0.81, 5.06, 42.58], [-2.16, 2.9, 40.87], [-0.47, 5.67, 40.78], [0.57, 4.4, 39.92], [-0.49, 2.74, 39.91], [0.86, 4.93, 38.07], [-0.78, 2.23, 38.05], [-1.82, 3.48, 37.15], [-0.81, 5.07, 37.1], [-2.16, 2.89, 35.39], [-0.48, 5.66, 35.35], [0.57, 4.41, 34.44], [-0.48, 2.75, 34.42], [0.86, 4.93, 32.59], [-0.78, 2.23, 32.57], [-1.82, 3.48, 31.67], [-0.81, 5.07, 31.62], [-2.16, 2.89, 29.91], [-0.48, 5.66, 29.87], [0.57, 4.41, 28.96], [-0.48, 2.75, 28.94], [0.87, 4.91, 27.08], [-0.79, 2.23, 27.07], [-1.84, 3.52, 26.22], [-0.83, 5.11, 26.18], [-2.23, 2.98, 24.38], [-0.48, 5.69, 24.39], [0.54, 4.33, 23.76], [-0.45, 2.86, 23.85]], "relaxed_positions_A": [[-5.38, 4.23, 7.12], [-2.69, 7.11, 6.89], [-4.03, 6.56, 7.53], [-4.04, 4.9, 7.59], [-6.72, 4.35, 9.22], [-4.03, 7.09, 9.19], [-2.69, 6.56, 9.94], [-2.69, 4.9, 9.94], [-5.38, 4.37, 11.5], [-2.69, 7.08, 11.5], [-4.03, 6.55, 12.28], [-4.03, 4.9, 12.28], [-6.72, 4.37, 13.83], [-4.03, 7.08, 13.83], [-2.69, 6.55, 14.6], [-2.69, 4.9, 14.6], [-5.38, 4.37, 16.16], [-2.69, 7.08, 16.16], [-4.03, 6.55, 16.93], [-4.03, 4.9, 16.93], [-6.69, 4.37, 18.49], [-4.01, 7.09, 18.49], [-5.33, 6.55, 19.23], [-5.36, 4.9, 19.31], [-5.32, 4.35, 20.93], [-2.76, 7.09, 20.96], [-4.14, 6.64, 21.77], [-3.99, 4.89, 21.7], [-2.69, 4.23, 7.12], [-2.69, 2.74, 6.89], [-4.03, 2.2, 7.53], [-1.35, 4.9, 7.59], [-4.03, 4.35, 9.22], [-4.03, 2.72, 9.19], [-2.69, 2.19, 9.94], [0.0, 4.9, 9.94], [-2.69, 4.37, 11.5], [-2.69, 2.72, 11.5], [-1.34, 6.55, 12.28], [-1.34, 4.9, 12.28], [-4.03, 4.37, 13.83], [-4.03, 2.72, 13.83], [-2.69, 2.18, 14.6], [0.0, 4.9, 14.6], [-2.69, 4.37, 16.16], [-2.69, 2.72, 16.16], [-1.34, 6.55, 16.93], [-1.34, 4.9, 16.93], [-4.05, 4.36, 18.49], [-4.07, 2.71, 18.5], [-2.71, 6.54, 19.33], [-2.73, 4.9, 19.24], [-2.71, 4.3, 20.79], [-2.78, 2.68, 20.86], [-1.6, 6.23, 21.81], [-1.37, 4.77, 21.4], [-5.38, 8.59, 7.12], [-5.38, 7.11, 6.89], [1.34, 2.2, 7.53], [-6.72, 4.9, 7.59], [1.34, 4.35, 9.22], [1.34, 2.72, 9.19], [-5.38, 6.56, 9.94], [-5.38, 4.9, 9.94], [-5.38, 8.73, 11.5], [-5.38, 7.08, 11.5], [-6.72, 6.55, 12.28], [-6.72, 4.9, 12.28], [1.34, 4.37, 13.83], [1.34, 2.72, 13.83], [-5.38, 6.55, 14.6], [-5.38, 4.9, 14.6], [-5.38, 8.73, 16.16], [-5.38, 7.08, 16.16], [-6.72, 6.55, 16.93], [-6.72, 4.9, 16.93], [1.36, 4.38, 18.48], [1.37, 2.72, 18.47], [0.0, 2.19, 19.17], [0.05, 0.56, 19.23], [0.02, 0.06, 20.86], [-5.35, 7.15, 20.77], [-6.69, 6.55, 21.22], [-6.62, 5.07, 21.67], [-0.0, 4.23, 7.12], [-0.0, 2.74, 6.89], [-1.35, 2.2, 7.53], [1.34, 4.9, 7.59], [-1.34, 4.35, 9.22], [-1.35, 2.72, 9.19], [-0.0, 2.19, 9.94], [0.0, 0.54, 9.94], [0.0, 4.37, 11.5], [0.0, 2.72, 11.5], [-1.34, 2.18, 12.28], [1.34, 4.9, 12.28], [-1.34, 4.37, 13.83], [-1.34, 2.72, 13.83], [0.0, 2.18, 14.6], [0.0, 0.53, 14.6], [0.0, 4.37, 16.16], [0.0, 2.72, 16.16], [-1.34, 2.18, 16.93], [1.34, 4.9, 16.93], [-1.36, 4.37, 18.49], [-1.37, 2.71, 18.49], [-2.76, 2.16, 19.26], [-0.0, 4.9, 19.2], [0.01, 4.41, 20.82], [0.01, 2.74, 20.77], [-1.39, 2.1, 21.2], [1.38, 4.99, 21.39], [-1.74, 6.53, 43.31], [-3.46, 3.67, 43.55], [-4.52, 4.91, 42.75], [-3.5, 6.5, 42.62], [-4.85, 4.34, 40.92], [-3.16, 7.11, 40.82], [-2.12, 5.84, 39.96], [-3.18, 4.18, 39.95], [-1.83, 6.37, 38.11], [-3.47, 3.66, 38.09], [-4.51, 4.91, 37.19], [-3.5, 6.51, 37.14], [-4.85, 4.33, 35.43], [-3.17, 7.1, 35.39], [-2.12, 5.85, 34.48], [-3.17, 4.19, 34.46], [-1.83, 6.37, 32.63], [-3.47, 3.66, 32.61], [-4.51, 4.91, 31.71], [-3.5, 6.51, 31.66], [-4.85, 4.33, 29.95], [-3.17, 7.1, 29.91], [-2.12, 5.85, 29.0], [-3.17, 4.19, 28.98], [-1.83, 6.39, 27.17], [-3.48, 3.67, 27.14], [-4.52, 4.93, 26.25], [-3.5, 6.52, 26.18], [-4.85, 4.34, 24.49], [-3.16, 7.11, 24.42], [-2.05, 5.99, 23.5], [-3.16, 4.42, 23.51], [-4.43, 7.99, 43.31], [-6.15, 5.13, 43.55], [0.86, 2.0, 42.75], [1.88, 3.59, 42.62], [0.53, 1.43, 40.92], [2.22, 4.2, 40.82], [-4.81, 7.29, 39.96], [-5.87, 5.63, 39.95], [-4.52, 7.83, 38.11], [-6.16, 5.12, 38.09], [0.86, 2.0, 37.19], [1.87, 3.6, 37.14], [0.53, 1.42, 35.43], [2.21, 4.19, 35.39], [-4.81, 7.3, 34.48], [-5.86, 5.65, 34.46], [-4.52, 7.83, 32.63], [-6.16, 5.12, 32.61], [0.86, 2.0, 31.71], [1.87, 3.6, 31.66], [0.53, 1.42, 29.95], [2.21, 4.19, 29.91], [-4.81, 7.3, 29.0], [-5.86, 5.65, 28.98], [-4.51, 7.82, 27.16], [-6.15, 5.1, 27.15], [0.87, 1.98, 26.27], [1.91, 3.56, 26.18], [0.5, 1.33, 24.5], [2.23, 4.07, 24.34], [-4.77, 7.15, 23.4], [-5.9, 5.6, 23.58], [0.95, 5.08, 43.31], [-0.77, 2.21, 43.55], [-1.83, 3.45, 42.75], [-0.81, 5.05, 42.62], [-2.16, 2.88, 40.92], [-0.47, 5.66, 40.82], [0.57, 4.38, 39.96], [-0.49, 2.72, 39.95], [0.86, 4.92, 38.11], [-0.78, 2.21, 38.09], [-1.82, 3.46, 37.19], [-0.81, 5.06, 37.14], [-2.16, 2.87, 35.43], [-0.48, 5.64, 35.39], [0.57, 4.39, 34.48], [-0.48, 2.74, 34.46], [0.86, 4.92, 32.63], [-0.78, 2.21, 32.61], [-1.82, 3.46, 31.71], [-0.81, 5.06, 31.66], [-2.16, 2.87, 29.95], [-0.48, 5.64, 29.91], [0.57, 4.39, 29.0], [-0.48, 2.74, 28.98], [0.86, 4.89, 27.12], [-0.79, 2.21, 27.11], [-1.85, 3.5, 26.25], [-0.83, 5.09, 26.21], [-2.24, 2.95, 24.41], [-0.48, 5.65, 24.42], [0.53, 4.3, 23.77], [-0.46, 2.82, 23.87]], "largest_force_eV_per_A": 0.07}, "run_times": ["structure search with the learned potential PET-MAD and D3 (208 atoms): 481 s on 16 vCPUs (AMD EPYC).", "r²SCAN+rVV10 potentials and edges of a bulk crystal in our DFT code, 2 runs (4 to 8 atoms): 3 to 5 s each on 16 vCPUs (AMD EPYC).", "HSE06 band edges of a bulk crystal in our DFT code, 2 runs (4 to 8 atoms): 4 to 7 s each on 16 vCPUs (AMD EPYC).", "r²SCAN+rVV10 relaxation of a slab in our DFT code, 3 runs (96 to 208 atoms): 50 to 356 s each on 16 vCPUs (AMD EPYC, Intel Xeon).", "r²SCAN+rVV10 single point of a slab in our DFT code, 3 runs (96 to 208 atoms): 29 to 126 s each on 16 vCPUs (AMD EPYC, Intel Xeon)."]}